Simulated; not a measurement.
{"formula": "Y3Ir9Sn3Si2", "space_group": "P-62m", "property": "Bader charges", "method": {"name": "r²SCAN, with Bader's analysis of the density", "program": "our DFT code", "known_error": "In our tests on over 100 crystals, our DFT code's and VASP's mean charges of an element differed by 0.01 e in the median, and by about 0.3 e at most, in perchlorates, where our DFT code's match a calculation with all the electrons."}, "notes": ["Sites are numbered by element in the order of the structure's list, and are given only where an element's atoms differ by 0.05 e or more.", "A Bader charge is not an oxidation state: in a salt it's usually smaller, and in an alloy it also counts how the atoms share the space.", "Our own script averages the atoms' charges, and gives any maximum of the density on a bond between two like atoms of a non-metal or metalloid to those atoms.", "Electrons between the atoms, as in an electride, count as an atom's unless the density has a maximum there.", "The values leave out spin–orbit coupling."], "values": {"mean_charges_e": {"Y": 1.81, "Ir": -1.14, "Sn": 0.81, "Si": 1.22}, "charges_of_unlike_sites_e": {"Ir1": -0.95, "Ir2": -1.24}, "mean_basin_volumes_Å3": {"Y": 13.3, "Ir": 20.8, "Sn": 15.4, "Si": 8.8}}, "structure": {"cell": {"a": 9.706, "c": 3.565}, "sites": [["Y", "3f", 0.4007, 0, 0], ["Ir", "3g", 0.164, 0, 0.5], ["Ir", "6k", 0.1855, 0.7033, 0.5], ["Sn", "3f", 0.7611, 0, 0], ["Si", "2c", "1/3", "2/3", 0]], "relaxed_in": "r²SCAN", "starting_structure": "a guess, made by putting other elements into another crystal's structure, and relaxing or resizing it with learned potentials"}, "ground_state": {"method": "r²SCAN", "program": "our DFT code", "energy_above_hull_meV_per_atom": 26, "magnetic_order": "none"}, "run_times": {"this_property": ["Our DFT code, r²SCAN single point with Bader charges (17 atoms, 350 k-points): 3.0 min on 4 vCPUs (Intel Xeon)."]}}